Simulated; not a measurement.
{"material": "Pm-3m ThTe(110) on P6₃/mmc TlInS₂(10-12)", "family": "metals on semiconductors and insulators", "design": {"substrate": "TlInS2", "film": "ThTe", "fit": 1}, "method": "One abrupt interface between two stoichiometric slabs in vacuum, at 0 K, with the film strained to the substrate. Each crystal was relaxed beforehand in r²SCAN+rVV10 in VASP. The learned potential PET-MAD ranked its faces and endings, and with D3 chose the arrangement, and but for a ferromagnet set the film's thinning and inner displacements and each slab's far face, which DFT holds as they are. r²SCAN+rVV10 in our DFT code (PAW, 480 eV, dipole correction) relaxed up to 6 Å on each side of the interface, and the same atoms of each slab alone, for up to three pairs of endings. The values are those of the pair with the highest work of separation less what its two cuts cost in the potential. Band edges are those of the unstrained bulk crystals in HSE06, plus any spin–orbit shift from r²SCAN in VASP, lined up by the atoms' potentials in each slab's middle, and followed to the interface along any field there.", "check_against_measurements": {"summary": "The barriers were compared with published measurements on 249 pairs, whatever face was measured and with a pair's two barriers related by its measured gap, and were 0.45 eV off for electrons and 0.53 for holes (root mean square), with the largest misses on wide gaps. Their differences between two substrates under one metal beat predicting none, though for electrons only narrowly without the gaps of over 5 eV, but those between two metals on one substrate didn't: they were 0.44 eV off against 0.38, though 70% of those measured at 0.2 eV or more had the right sign. The works were compared with those of 62 pairs, mostly from liquid drops on ceramics or glass and then raised by 28% (the median by which the solid metals' calculated surface energies exceed their liquids' measured surface tensions), and were 0.76 J/m² too high on average, most of all on nitrides, SiC and diamond, and their differences were worse than predicting none (1.04 against 0.54 J/m²). The dipole is unchecked. Where two metals' barriers were calculated to differ by 0.65 eV or more, the measured difference was typically a third of that, so a ranking of metals is the calculation's, and may not hold in real contacts. The 25 electron barriers that were calculated at 0.6 eV or less, with 1.5 eV or more for holes, were 0.5 eV too low on average. About a fifth of the library was added after this comparison: most of its magnets, ordered alloys and semimetals, every crystal of over 24 atoms, and those with Pr, Nd or a noble gas. Eleven electron barriers with those metals, seven of them Cr's, were then 0.77 eV off, or 0.43 without Cr on BN, which was 2.2 eV too low. Three more were stopped unfinished.", "properties": {"electron barrier": {"bar": "missed, with an error in a change of substrate of 0.63 eV, against a bar of 0.40 and 1.31 for predicting no change", "least_change_taken_as_resolved": "0.65 eV"}, "hole barrier": {"bar": "missed, with an error in a change of substrate of 0.80 eV, against a bar of 0.40 and 1.71 for predicting no change", "least_change_taken_as_resolved": "0.8 eV"}}, "failed": {"a barrier's change between two metals on one substrate": "an error of 0.44 eV, against a bar of 0.40 and 0.38 for predicting no change", "work of separation": "an error in a change of 1.04 J/m², against a bar of 0.45 and 0.54 for predicting no change"}}, "warnings": ["Spin–orbit coupling may close or invert TlInS₂'s gap, which these edges don't allow for, so they may be out by a few tenths of an eV.", "Nothing tests whether the two crystals would react, or whether this interface could be grown. Other faces, endings or oxygen contents can give very different values."], "caution": "Some of these results are doubtful; see the notes after them.", "substrate": {"formula": "TlInS2", "space_group": "P6_3/mmc", "lattice_lengths_A": [3.842, 3.842, 14.867], "face": "(10-12)", "cells_in_the_ending": 1, "outer_planes_before_relaxing": "S, TlS at 1.1 Å, In₂ at 1.6 Å, TlS at 2.1 Å", "hse06_gap_eV": 0.78, "spin_orbit_coupling_included": true, "bare_ionisation_energy_eV": 5.53, "bare_electron_affinity_eV": 4.74}, "film": {"formula": "ThTe", "space_group": "Pm-3m", "lattice_lengths_A": [3.852, 3.852, 3.852], "face": "(110)", "cells_in_the_ending": 1, "outer_planes_before_relaxing": "ThTe, ThTe at 2.7 Å", "bare_work_function_eV": 2.64}, "fit": "3 cells of ThTe(110) on 1 of TlInS₂(10-12), with [001] along [1-210], in 62.6 Å² and 94 atoms; the film is strained by −0.3% and −0.3% in the plane and +0.4% along its normal", "values": {"electron_barrier_eV": -0.32, "hole_barrier_eV": 1.1, "work_of_separation_J_per_m2": 1.45, "shortest_distance_across_A": 2.73, "interface_dipole_eV": -1.78}, "standard_errors": {"electron_barrier_eV": 0.32, "hole_barrier_eV": 0.32}, "definitions": {"electron_barrier_eV": "The substrate's conduction edge less the Fermi level.", "hole_barrier_eV": "The Fermi level less the substrate's valence edge.", "work_of_separation_J_per_m2": "The energy to part the interface into two relaxed slabs, with the film still strained.", "shortest_distance_across_A": "The shortest distance between an atom of the substrate and one of the film.", "interface_dipole_eV": "How far joining raises the film's levels against the substrate's, from where a common vacuum level puts them.", "standard_errors": "Rough allowances for tied endings, a field in a slab or charge in r²SCAN's bands. They aren't statistical, and leave out the method's own error."}, "search": ["the learned potential PET-MAD, with D3's dispersion, relaxed 32 placings, and has a work of separation of 1.29 J/m² for this one", "TlInS₂ ends, before relaxing and in one cell of its face, in S, TlS at 1.1 Å, In₂ at 1.6 Å, TlS at 2.1 Å", "ThTe ends, before relaxing and in one cell of its face, in ThTe, ThTe at 2.7 Å"], "other_endings": [], "bonding": "shortest distance across 2.73 Å (Th–S, the film's atom first); contacts within 1.17 times their covalent radii and 0.7 Å of both atoms' shortest: Th–S 6.4 per nm² at 2.73–2.89 Å, Th–In 1.6 per nm² at 3.36 Å", "structure": {"cell_A": [[3.842, 0.0, 0.0], [0.0, 16.288, 0.0], [0.0, 0.0, 50.4]], "symbols": "S Tl S In In S Tl S S Tl S In In S Tl S S Tl S In In S Tl S S Tl S In In S Tl S S Tl S In In S Tl S S Tl S In In S Tl S S Tl S In In S Tl S S Tl S In In S Tl S Th Te Th Te Th Te Th Te Th Te Th Te Th Te Th Te Th Te Th Te Th Te Th Te Th Te Th Te Th Te", "substrate_atoms": 64, "positions_from_the_learned_potential_A": [[1.92, 15.34, 6.63], [1.92, 1.99, 7.29], [3.84, 4.99, 7.67], [1.92, 6.44, 8.4], [3.84, 15.02, 8.22], [0.0, 8.37, 8.57], [1.93, 10.69, 8.55], [3.84, 0.9, 9.62], [1.92, 14.01, 9.84], [3.84, 3.78, 10.62], [1.92, 6.32, 10.93], [0.0, 8.12, 11.22], [1.92, 16.26, 11.24], [1.92, 9.87, 11.57], [0.0, 12.49, 11.69], [1.92, 2.21, 12.66], [3.84, 15.41, 12.83], [1.92, 5.19, 13.75], [0.0, 7.72, 13.84], [1.92, 9.49, 14.26], [3.84, 1.35, 14.26], [3.84, 11.26, 14.68], [1.92, 13.79, 14.77], [0.0, 3.57, 15.69], [1.92, 0.48, 15.86], [3.84, 6.55, 16.79], [1.92, 9.08, 16.87], [3.84, 10.85, 17.3], [1.92, 2.71, 17.3], [1.92, 12.62, 17.72], [0.0, 15.15, 17.8], [1.92, 4.93, 18.73], [3.84, 1.84, 18.9], [1.92, 7.91, 19.83], [0.0, 10.44, 19.91], [1.92, 12.21, 20.33], [3.84, 4.07, 20.33], [3.84, 13.98, 20.76], [1.92, 0.22, 20.84], [0.0, 6.29, 21.77], [1.92, 3.2, 21.94], [3.84, 9.27, 22.86], [1.92, 11.8, 22.95], [3.84, 13.57, 23.37], [1.92, 5.43, 23.37], [1.92, 15.34, 23.79], [0.0, 1.58, 23.88], [1.92, 7.65, 24.81], [3.84, 4.56, 24.97], [1.93, 10.67, 25.85], [3.84, 13.14, 26.12], [1.92, 14.87, 26.32], [0.0, 6.85, 26.38], [0.01, 0.17, 27.15], [1.93, 3.12, 26.83], [3.84, 9.17, 27.68], [1.92, 6.06, 27.97], [0.01, 11.55, 29.53], [1.92, 14.17, 29.89], [0.01, 15.98, 29.67], [1.92, 8.52, 29.36], [1.93, 1.41, 30.25], [0.01, 4.2, 29.53], [3.84, 6.82, 30.8], [1.91, 7.2, 43.43], [3.84, 4.49, 43.77], [1.92, 4.49, 40.94], [0.0, 7.2, 40.88], [1.93, 7.2, 38.2], [0.01, 4.48, 38.2], [1.92, 4.5, 35.53], [0.0, 7.23, 35.39], [1.91, 7.49, 32.57], [0.0, 4.3, 32.95], [1.91, 1.78, 43.43], [3.84, 15.35, 43.77], [1.92, 15.34, 40.94], [0.0, 1.77, 40.88], [1.93, 1.77, 38.2], [0.01, 15.34, 38.2], [1.92, 15.29, 35.53], [0.0, 1.73, 35.6], [1.92, 1.72, 32.99], [0.0, 15.37, 32.91], [1.91, 12.63, 43.43], [3.84, 9.92, 43.77], [1.92, 9.91, 40.94], [0.0, 12.63, 40.88], [1.93, 12.63, 38.2], [0.01, 9.91, 38.2], [1.92, 9.96, 35.48], [0.0, 12.64, 35.41], [1.92, 12.8, 32.43], [3.84, 10.1, 32.8]], "relaxed_positions_A": [[1.92, 15.34, 6.63], [1.92, 1.99, 7.29], [3.84, 4.99, 7.67], [1.92, 6.44, 8.4], [3.84, 15.02, 8.22], [0.0, 8.37, 8.57], [1.93, 10.69, 8.55], [3.84, 0.9, 9.62], [1.92, 14.01, 9.84], [3.84, 3.78, 10.62], [1.92, 6.32, 10.93], [0.0, 8.12, 11.22], [1.92, 16.26, 11.24], [1.92, 9.87, 11.57], [0.0, 12.49, 11.69], [1.92, 2.21, 12.66], [3.84, 15.41, 12.83], [1.92, 5.19, 13.75], [0.0, 7.72, 13.84], [1.92, 9.49, 14.26], [3.84, 1.35, 14.26], [3.84, 11.26, 14.68], [1.92, 13.79, 14.77], [0.0, 3.57, 15.69], [1.92, 0.48, 15.86], [3.84, 6.55, 16.79], [1.92, 9.08, 16.87], [3.84, 10.85, 17.3], [1.92, 2.71, 17.3], [1.92, 12.62, 17.72], [0.0, 15.15, 17.8], [1.92, 4.93, 18.73], [3.84, 1.84, 18.9], [1.92, 7.91, 19.83], [0.0, 10.44, 19.91], [1.92, 12.21, 20.33], [3.84, 4.07, 20.33], [3.84, 13.98, 20.76], [1.92, 0.22, 20.84], [0.0, 6.29, 21.77], [1.92, 3.2, 21.94], [3.84, 9.27, 22.86], [1.92, 11.8, 22.95], [3.84, 13.57, 23.37], [1.92, 5.43, 23.37], [1.92, 15.34, 23.79], [0.0, 1.58, 23.88], [1.92, 7.65, 24.81], [3.84, 4.56, 24.97], [1.92, 10.62, 25.93], [3.84, 13.12, 26.1], [1.92, 14.86, 26.33], [0.0, 6.82, 26.43], [0.0, 0.15, 27.13], [1.92, 3.11, 26.78], [3.84, 9.09, 27.74], [1.92, 5.86, 27.88], [0.0, 11.74, 29.64], [1.92, 14.19, 29.92], [0.0, 16.03, 29.67], [1.92, 8.9, 29.56], [1.92, 1.51, 30.17], [0.0, 4.28, 29.56], [3.84, 6.97, 30.65], [1.91, 7.3, 43.5], [3.83, 4.58, 43.84], [1.92, 4.58, 41.01], [-0.0, 7.29, 40.96], [1.92, 7.29, 38.27], [0.0, 4.57, 38.27], [1.92, 4.58, 35.57], [0.0, 7.31, 35.51], [1.92, 7.38, 32.55], [0.0, 4.49, 32.98], [1.91, 1.87, 43.5], [3.83, 15.44, 43.84], [1.92, 15.44, 41.01], [-0.0, 1.86, 40.96], [1.92, 1.86, 38.27], [0.0, 15.43, 38.27], [1.92, 15.39, 35.54], [0.0, 1.85, 35.61], [1.92, 1.85, 32.89], [0.0, 15.48, 32.94], [1.91, 12.73, 43.5], [3.83, 10.01, 43.84], [1.92, 10.01, 41.01], [-0.0, 12.72, 40.96], [1.92, 12.72, 38.27], [0.0, 10.0, 38.27], [1.92, 10.03, 35.49], [0.0, 12.71, 35.5], [1.92, 12.89, 32.5], [3.84, 10.09, 32.87]], "largest_force_eV_per_A": 0.055}, "notes_on_the_results": {"known_limit": "An outer plane is only partly filled on TlInS₂(10-12) (which keeps S of a plane of S₂). Such a face's bare levels may be far from a real surface's, and so may the line-up where the crystals hardly bond. Against measurements of liquid metals on crystals with a gap, this method's works of separation did worse than predicting no change. They are those of ideal, clean faces, and can be many times the measured ones, above all on diamond, SiC and nitrides.", "warnings": ["The Fermi level has reached r²SCAN's own conduction band, whose carriers hold it back, so the barriers are less sure. The edges are read just behind the relaxed atoms.", "A negative barrier's size isn't reliable, since the edges were corrected after the charge had settled, and the k-mesh misses the band's extremum. It means that there is little or no barrier, and that the other is about the gap."]}, "run_times": ["structure search with the learned potential PET-MAD and D3 (94 atoms): 206 s on 16 vCPUs (AMD EPYC).", "r²SCAN+rVV10 potentials and edges of a bulk crystal in our DFT code (8 atoms): 5 s on 16 vCPUs (AMD EPYC).", "HSE06 band edges of a bulk crystal in our DFT code (8 atoms): 12 s on 16 vCPUs (AMD EPYC).", "r²SCAN+rVV10 relaxation of a slab in our DFT code, 3 runs (30 to 94 atoms): 43 to 357 s each on 16 vCPUs (AMD EPYC, Intel Xeon).", "r²SCAN+rVV10 single point of a slab in our DFT code, 3 runs (30 to 94 atoms): 29 to 176 s each on 16 vCPUs (AMD EPYC, Intel Xeon)."]}